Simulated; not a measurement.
{"subject": "Diffusion of F as an interstitial along the (112)[1-10] symmetric tilt boundary of CuAl2 (θ phase)", "series": ["Interstitials diffusing along the (112)[1-10] symmetric tilt boundary of CuAl2 (θ phase), in which the moving element changes", "Diffusion of F as an interstitial along grain boundaries of CuAl2 (θ phase), in which the boundary changes"], "method": "Plane-wave PAW r²SCAN, at a cutoff of 570 eV, with no spin–orbit coupling, zero-point energy, tunnelling or entropy. The periodic cell has 138 sites and one defect, 9.8 Å from its images. Its size is fixed, as are the atoms at its second boundary, 12.1 Å away. The perfect crystal's cell has 96 sites, and meshes that are about as dense. A learned potential proposed the defect's forms and the hops between them, some of several atoms at once, within about 4.5 Å of the boundary. An optimiser of ours then relaxed on r²SCAN's forces the forms that might be lowest, and the forms and saddles of the lowest routes, aiming at 0.03 eV/Å, on 6 k-points and with a Gaussian smearing of 0.25 eV. Those runs had no spin. Hops in which atoms pass from site to site in a ring round the cell, or that take an antisite about half its width from the rest of the defect, were left out. Each relaxed hop was traced from end to end, in steps that move no atom by more than about 1 Å, so a short one may have no points but its ends and its top. No frequencies were calculated. Each energy is a single point on 31 k-points, with a search for lower electronic states, extrapolated from a smearing of 0.15 eV. There the program solves a few k-points and interpolates to the rest, and the search's trials take a coarser mesh. The other methods are such single points on r²SCAN's deciding structures, on 31 k-points, scaled to their own volume of CuAl2: PBEsol (510 eV, lengths × 1.0011) and RPBE (510 eV, lengths × 1.0199). Lengths, charges and moments are r²SCAN's. A route is a chain of hops that carries F on without end, at least partly along the named direction, and its migration barrier is its highest point over that defect's lowest form. Each migration barrier counts from the lowest state in its own cell, so where the boundary binds the mover it can have a higher one than the crystal and still carry more.", "known_errors": "In random cases without a gap, a second search, twice as hard and on another potential, changed the easiest direction's value by 0.03 eV on average (2% of the mean value), and by over 0.1 eV in 4 of 32, and the other direction's by 0.02 eV on average (1% of the mean value), and by over 0.1 eV in 3 of 32. In tests, mostly of metals' grain boundaries, a new search in a cell of about twice the area changed the easiest direction's value by 0.15 eV on average (8% of the mean value), and by over 0.1 eV in 7 of 12, and the other direction's by 0.13 eV on average (6% of the mean value), and by over 0.1 eV in 3 of 11. One ordered boundary or interface at 0 K isn't a real one, which is more disordered and has many routes.", "lab_check": "Too few measurements could be compared to pass or fail our migration barriers in conducting compounds. The mean error of r²SCAN was 1.56 eV for 3 loosely measured activation energies of guests in films of TiN (205% of their size, with all of ours too high). Such measurements disagree widely, and a film may have open gaps between its grains.", "clean_boundary": {"method": "r²SCAN", "crystal": "θ phase", "disorientation_deg": 59.03, "energy_J_m2": 0.232, "excess_volume_A": 0.06, "roomiest_hole_radius_A": 2.33, "roomiest_hole_radius_in_the_bulk_A": 1.85, "repeat_in_coincidence_cells": 2, "found_by": "A search of 14,672 trials on interatomic potentials, ranked by the learned PET-MAD, varied the grains' slide, the boundary's number of atoms and its repeat, at the crystal's composition. r²SCAN relaxed the lowest candidates, and this is the lowest of those that ended soundly, or the simplest that ties with it."}, "in_the_perfect_crystal": [{"defect": "F as an interstitial", "searched": {"PET-MAD": {"starts": 27, "forms": 2, "paths": 20}, "r²SCAN": {"forms": 1, "paths": 1}}, "forms": [{"form": "A", "F": {"neighbours_A": {"Al": [1.77, 1.77]}, "next_atom_beyond_those_A": 2.86, "Voronoi_volume_A3": 12.7, "Bader_charge_e": -1.06}, "over_the_lowest_form_eV": {"r²SCAN": 0.0}}], "main_hops": [{"hop": 1, "between_forms": ["A", "A"], "atoms_that_move_A": [["F", 2.4]], "F_at_the_top": {"neighbours_A": {"Al": [2.09, 2.1, 2.1, 2.11]}, "next_atom_beyond_those_A": 3.04, "Voronoi_volume_A3": 12.7}, "top_over_its_two_ends_eV": {"r²SCAN": [0.26, 0.26]}, "top_over_the_lowest_form_eV": {"r²SCAN": 0.26}}], "lowest_route_in_any_direction": {"hops_in_a_repeat": 2, "repeat_A": 4.8, "highest_hop": 1, "migration_barrier_eV": {"r²SCAN": 0.26, "PBEsol": 0.24, "RPBE": 0.27}}}], "at_the_boundary": [{"defect": "F as an interstitial", "searched": {"PET-MAD": {"starts": 224, "forms": 67, "paths": 439}, "r²SCAN": {"forms": 17, "paths": 9, "further_tops_looked_at": 31}}, "forms": [{"form": "A", "F": {"height_A": 3.67, "neighbours_A": {"Al": [1.78, 1.79]}, "next_atom_beyond_those_A": 2.75, "Voronoi_volume_A3": 13.7}, "over_the_lowest_form_eV": {"r²SCAN": 0.0}}, {"form": "B", "F": {"height_A": 1.42, "neighbours_A": {"Al": [1.79, 1.86]}, "next_atom_beyond_those_A": 2.66, "Voronoi_volume_A3": 14.4}, "atoms_between_sites": ["Al", "Cu", "F"], "host_atoms_well_off_their_sites": 2, "over_the_lowest_form_eV": {"r²SCAN": 0.06}}, {"form": "C", "F": {"height_A": 1.51, "neighbours_A": {"Al": [1.8, 1.84]}, "next_atom_beyond_those_A": 2.66, "Voronoi_volume_A3": 14.1}, "atoms_between_sites": ["Al", "F"], "host_atoms_well_off_their_sites": 1, "over_the_lowest_form_eV": {"r²SCAN": 0.09}}, {"form": "D", "F": {"height_A": 3.85, "neighbours_A": {"Al": [1.78, 1.78]}, "next_atom_beyond_those_A": 2.85, "Voronoi_volume_A3": 13.6}, "over_the_lowest_form_eV": {"r²SCAN": 0.09}}, {"form": "E", "F": {"height_A": 1.31, "neighbours_A": {"Al": [1.85, 2.01, 2.02]}, "next_atom_beyond_those_A": 3.0, "Voronoi_volume_A3": 13.6}, "over_the_lowest_form_eV": {"r²SCAN": 0.13}}, {"form": "F", "F": {"height_A": 1.12, "neighbours_A": {"Al": [1.81, 1.88]}, "next_atom_beyond_those_A": 2.46, "Voronoi_volume_A3": 13.7}, "atoms_between_sites": ["Cu", "F"], "host_atoms_well_off_their_sites": 1, "over_the_lowest_form_eV": {"r²SCAN": 0.37}}, {"form": "G", "F": {"height_A": 0.82, "neighbours_A": {"Al": [1.78, 1.81]}, "next_atom_beyond_those_A": 2.54, "Voronoi_volume_A3": 13.6}, "over_the_lowest_form_eV": {"r²SCAN": 0.58}}, {"form": "H", "F": {"height_A": 1.66, "neighbours_A": {"Al": [1.87, 1.91]}, "next_atom_beyond_those_A": 2.3, "Voronoi_volume_A3": 13.0}, "atoms_between_sites": ["Al", "F"], "host_atoms_well_off_their_sites": 1, "over_the_lowest_form_eV": {"r²SCAN": 1.1}}, {"form": "I", "F": {"height_A": 1.81, "neighbours_A": {"Al": [1.82, 1.85]}, "next_atom_beyond_those_A": 2.37, "Voronoi_volume_A3": 12.0}, "over_the_lowest_form_eV": {"r²SCAN": 1.31}}, {"form": "J", "F": {"height_A": 0.32, "neighbours_A": {"Al": [1.81, 1.92], "Cu": [2.2]}, "next_atom_beyond_those_A": 2.6, "Voronoi_volume_A3": 12.1}, "over_the_lowest_form_eV": {"r²SCAN": 1.34}}, {"form": "K", "F": {"height_A": 2.74, "neighbours_A": {"Al": [1.85, 1.91]}, "next_atom_beyond_those_A": 2.46, "Voronoi_volume_A3": 12.7}, "over_the_lowest_form_eV": {"r²SCAN": 1.42}}], "main_hops": [{"hop": 1, "between_forms": ["F", "J"], "atoms_that_move_A": [["F", 2.37], ["Al", 0.98], ["Cu", 0.86]], "F_at_the_top": {"height_A": 0.32, "neighbours_A": {"Al": [1.81, 1.92], "Cu": [2.2]}, "next_atom_beyond_those_A": 2.6, "Voronoi_volume_A3": 12.1}, "top": "Its higher end, as no barrier was found between the two.", "top_over_its_two_ends_eV": {"r²SCAN": [0.97, 0.0]}, "top_over_the_lowest_form_eV": {"r²SCAN": 1.34}}, {"hop": 2, "between_forms": ["K", "C"], "atoms_that_move_A": [["F", 1.98], ["Al", 0.9]], "F_at_the_top": {"height_A": 2.74, "neighbours_A": {"Al": [1.85, 1.91]}, "next_atom_beyond_those_A": 2.46, "Voronoi_volume_A3": 12.7}, "top": "Its higher end, as no barrier was found between the two.", "top_over_its_two_ends_eV": {"r²SCAN": [0.0, 1.34]}, "top_over_the_lowest_form_eV": {"r²SCAN": 1.42}}, {"hop": 3, "between_forms": ["I", "E"], "atoms_that_move_A": [["F", 2.2]], "F_at_the_top": {"height_A": 1.49, "neighbours_A": {"Al": [1.77, 1.87]}, "next_atom_beyond_those_A": 2.38, "Voronoi_volume_A3": 12.0}, "top_over_its_two_ends_eV": {"r²SCAN": [0.18, 1.36]}, "top_over_the_lowest_form_eV": {"r²SCAN": 1.49}}, {"hop": 4, "between_forms": ["J", "I"], "atoms_that_move_A": [["F", 2.55], ["Al", 0.87]], "F_at_the_top": {"height_A": 0.86, "neighbours_A": {"Al": [1.8, 1.88], "Cu": [2.15]}, "next_atom_beyond_those_A": 2.7, "Voronoi_volume_A3": 12.6}, "top_over_its_two_ends_eV": {"r²SCAN": [0.16, 0.19]}, "top_over_the_lowest_form_eV": {"r²SCAN": 1.5}}, {"hop": 5, "between_forms": ["K", "H"], "atoms_that_move_A": [["F", 3.46], ["Al", 0.8]], "F_at_the_top": {"height_A": 1.45, "neighbours_A": {"Al": [1.74, 1.86]}, "next_atom_beyond_those_A": 2.68, "Voronoi_volume_A3": 12.9}, "top_over_its_two_ends_eV": {"r²SCAN": [0.12, 0.44]}, "top_over_the_lowest_form_eV": {"r²SCAN": 1.54}}, {"hop": 6, "between_forms": ["G", "F"], "atoms_that_move_A": [["F", 4.74], ["Cu", 0.99]], "F_at_the_top": {"height_A": 0.3, "neighbours_A": {"Al": [1.85, 1.85]}, "next_atom_beyond_those_A": 2.24, "Voronoi_volume_A3": 12.4}, "top_over_its_two_ends_eV": {"r²SCAN": [1.1, 1.31]}, "top_over_the_lowest_form_eV": {"r²SCAN": 1.68}}], "lowest_route_along_[1-10]": {"hops_in_a_repeat": 5, "repeat_A": {"[1-10]": 8.49, "[11-1]": 4.88}, "highest_hop": 6, "migration_barrier_eV": {"r²SCAN": 1.68, "PBEsol": 1.39, "RPBE": 1.38}}, "lowest_route_along_[11-1]": {"hops_in_a_repeat": 7, "repeat_A": {"[1-10]": 0.0, "[11-1]": 9.75}, "highest_hop": 5, "migration_barrier_eV": {"r²SCAN": 1.54, "PBEsol": 1.38, "RPBE": 1.25}}}], "result": {"in the perfect crystal": {"migration_barrier_eV": {"r²SCAN": 0.26, "PBEsol": 0.24, "RPBE": 0.27}}, "along [1-10]": {"migration_barrier_eV": {"r²SCAN": 1.68, "PBEsol": 1.39, "RPBE": 1.38}}, "along [11-1]": {"migration_barrier_eV": {"r²SCAN": 1.54, "PBEsol": 1.38, "RPBE": 1.25}}, "segregation_energy_eV_negative_if_bound": {"r²SCAN": -0.37, "PBEsol": -0.26, "RPBE": -0.28}, "easiest_top_over_the_lowest_state_in_the_perfect_crystal_eV": {"r²SCAN": 1.17, "PBEsol": 1.13, "RPBE": 0.98}, "easiest_direction_less_the_perfect_crystal_eV": {"r²SCAN": 1.28, "PBEsol": 1.14, "RPBE": 0.98}, "agreement": "The methods agree on the sign. In r²SCAN, PBEsol and RPBE the migration barrier is higher along the boundary. They span 0.30 eV, or 23% of the largest.", "with_the_segregation_energy_counted": {"about": "That difference plus the segregation energy is the change in the activation energy of the flux that this defect carries, while it's dilute and in equilibrium with the perfect crystal. A strongly bound one soon fills its sites, and then gains less. Another defect may carry more.", "easiest_direction_less_the_perfect_crystal_eV": {"r²SCAN": 0.91, "PBEsol": 0.88, "RPBE": 0.7}, "agreement": "The methods agree on the sign. In r²SCAN, PBEsol and RPBE that flux has a higher activation energy along the boundary. They span 0.21 eV, or 23% of the largest."}, "log10_rates": {"about": "The common logarithm of (kT/h) exp(−E/kT), per second, with that migration barrier as E. The prefactor is assumed, and entropies and correlation are left out, so it may be off by a few powers of ten. It's for a defect that is already there.", "at_100_C": {"easiest direction": {"r²SCAN": -7.9, "PBEsol": -5.7, "RPBE": -4.0, "spread": 3.9}, "perfect crystal": {"r²SCAN": 9.4, "PBEsol": 9.6, "RPBE": 9.2, "spread": 0.4}}, "at_400_C": {"easiest direction": {"r²SCAN": 1.6, "PBEsol": 2.8, "RPBE": 3.8, "spread": 2.2}, "perfect crystal": {"r²SCAN": 11.2, "PBEsol": 11.4, "RPBE": 11.1, "spread": 0.3}}}}, "structures": {"of": "F as an interstitial, at the boundary, relaxed in r²SCAN", "cell_A": [[8.4873, 4.8752, 0.0], [0.0, 9.7504, 0.0], [0.0, 0.0, 24.1337]], "boundary_at_z_A": 12.07, "symbols": "Cu Cu Al Al Al Al Cu Cu Cu Cu Al Al Al Al Al Cu Cu Cu Cu Al Al Al Al Al Al Cu Al Al Al Al Cu Al Al Cu Cu Al Al Cu Al Al Al Al Cu Al Cu Al Al Al Cu Cu Al Al Al Al Al Al Cu Cu Al Cu Al Cu Al Al Al Al Al Al Al Al Cu Cu Cu Cu Al Al Al Al Al Al Cu Cu Cu Al Al Al Al Cu Cu Cu Cu Al Al Al Al Al Al Al Al Cu Al Al Cu Cu Al Al Cu Al Al Al Al Cu Al Cu Al Al Al Cu Cu Al Al Al Al Al Al Cu Cu Al Cu Al Cu Al Al Al Al Al Al Al F", "lowest_form_A": [[2.21, 10.49, 0.03], [5.4, 8.66, 0.21], [5.26, 6.21, 0.24], [5.37, 11.35, 0.3], [1.02, 3.48, 0.87], [1.04, 8.43, 1.06], [7.33, 7.24, 1.54], [7.44, 12.09, 1.56], [3.24, 7.19, 1.64], [3.24, 2.31, 1.65], [6.68, 4.68, 1.79], [3.84, 9.62, 1.83], [6.82, 9.65, 1.85], [3.94, 4.65, 1.85], [4.6, 9.84, 22.17], [5.28, 12.27, 22.18], [5.28, 7.36, 22.19], [1.08, 7.25, 22.24], [1.07, 2.35, 22.29], [7.44, 8.48, 22.81], [7.35, 13.24, 23.09], [3.24, 3.05, 23.46], [3.14, 7.98, 23.46], [8.26, 5.86, 23.91], [8.46, 10.73, 23.94], [2.49, 5.52, 24.07], [1.13, 5.89, 2.39], [1.08, 1.11, 2.4], [5.34, 12.13, 3.07], [5.32, 7.3, 3.08], [7.44, 6.04, 3.73], [8.25, 13.33, 3.77], [8.25, 8.43, 3.78], [7.49, 10.93, 3.78], [3.23, 6.0, 3.81], [2.42, 3.54, 3.82], [2.44, 8.41, 3.82], [3.22, 10.89, 3.82], [5.35, 4.74, 4.46], [5.33, 9.62, 4.46], [1.08, 1.25, 5.17], [1.11, 6.08, 5.21], [7.48, 4.84, 5.84], [6.68, 7.3, 5.8], [7.45, 9.71, 5.85], [6.69, 12.16, 5.85], [3.98, 7.25, 5.89], [3.99, 2.4, 5.86], [3.2, 9.69, 5.9], [3.23, 4.81, 5.9], [1.1, 8.4, 6.48], [1.09, 3.59, 6.51], [5.34, 4.87, 7.3], [5.36, 9.76, 7.3], [8.26, 10.96, 7.89], [7.87, 6.12, 7.92], [7.46, 13.34, 7.96], [7.49, 8.52, 7.96], [2.82, 10.94, 7.99], [3.23, 8.45, 8.01], [2.47, 6.03, 7.99], [3.18, 3.61, 8.02], [5.33, 7.22, 8.64], [5.36, 12.12, 8.66], [1.09, 8.16, 9.24], [1.07, 3.79, 9.43], [6.75, 9.86, 9.86], [6.71, 4.88, 9.92], [3.92, 9.66, 10.08], [3.88, 4.76, 10.12], [3.21, 2.36, 10.18], [3.22, 7.2, 10.17], [7.4, 7.34, 10.19], [7.42, 12.22, 10.3], [1.06, 6.08, 11.03], [1.17, 1.5, 11.28], [5.25, 11.58, 11.42], [5.38, 6.58, 11.45], [0.31, 8.81, 11.79], [-0.13, 3.85, 11.95], [5.84, 9.07, 11.94], [6.38, 4.07, 12.2], [3.15, 5.94, 12.36], [3.23, 8.38, 12.35], [3.14, 3.28, 12.42], [7.43, 11.13, 12.99], [7.43, 6.15, 13.26], [1.15, 7.37, 13.61], [1.04, 2.52, 13.67], [5.25, 7.42, 13.74], [5.24, 12.29, 13.76], [1.82, 9.93, 13.92], [4.7, 4.98, 13.95], [1.6, 4.96, 13.9], [4.55, 9.95, 13.95], [7.35, 8.74, 14.53], [7.42, 13.47, 14.53], [3.15, 2.48, 15.2], [3.17, 7.3, 15.18], [1.04, 8.56, 15.84], [0.24, 1.28, 15.88], [0.25, 6.18, 15.88], [1.01, 3.69, 15.88], [5.26, 8.6, 15.92], [6.07, 11.07, 15.93], [6.05, 6.21, 15.94], [5.27, 3.71, 15.94], [3.14, 9.86, 16.56], [3.14, 5.0, 16.56], [7.4, 13.39, 17.32], [7.38, 8.52, 17.33], [1.02, 9.77, 17.93], [1.78, 7.33, 17.95], [1.02, 4.9, 17.96], [1.79, 2.46, 17.96], [4.49, 7.36, 17.99], [4.49, 12.24, 18.0], [5.26, 4.92, 18.0], [5.26, 9.8, 18.0], [7.39, 6.17, 18.61], [7.39, 11.05, 18.62], [3.13, 9.72, 19.38], [3.14, 4.85, 19.39], [0.21, 3.6, 20.01], [0.22, 8.49, 20.01], [1.01, 1.22, 20.03], [1.01, 6.11, 20.03], [6.05, 3.67, 20.07], [5.27, 6.14, 20.07], [6.04, 8.56, 20.08], [5.26, 11.0, 20.08], [3.13, 7.38, 20.69], [3.13, 2.49, 20.7], [7.38, 5.94, 21.39], [7.4, 10.92, 21.41], [1.73, 4.74, 21.92], [1.76, 9.65, 21.93], [4.54, 4.93, 22.09], [1.08, 10.77, 8.4]], "top_of_the_easiest_route_A": [[2.21, 10.49, 0.03], [5.4, 8.66, 0.21], [5.26, 6.21, 0.24], [5.37, 11.35, 0.3], [1.02, 3.48, 0.87], [1.04, 8.43, 1.06], [7.33, 7.24, 1.54], [7.44, 12.09, 1.56], [3.24, 7.19, 1.64], [3.24, 2.31, 1.65], [6.68, 4.68, 1.79], [3.84, 9.62, 1.83], [6.82, 9.65, 1.85], [3.94, 4.65, 1.85], [4.6, 9.84, 22.17], [5.28, 12.27, 22.18], [5.28, 7.36, 22.19], [1.08, 7.25, 22.24], [1.07, 2.35, 22.29], [7.44, 8.48, 22.81], [7.35, 13.24, 23.09], [3.24, 3.05, 23.46], [3.14, 7.98, 23.46], [8.26, 5.86, 23.91], [8.46, 10.73, 23.94], [2.49, 5.52, 24.07], [1.13, 5.88, 2.39], [1.09, 1.1, 2.4], [5.34, 12.12, 3.07], [5.32, 7.29, 3.08], [7.45, 6.03, 3.74], [8.26, 13.32, 3.76], [8.25, 8.42, 3.76], [7.49, 10.93, 3.79], [3.23, 6.0, 3.8], [2.42, 3.52, 3.8], [2.44, 8.4, 3.82], [3.22, 10.88, 3.83], [5.36, 4.73, 4.44], [5.34, 9.61, 4.46], [1.1, 1.15, 5.19], [1.12, 6.1, 5.21], [7.47, 4.83, 5.84], [6.7, 7.26, 5.84], [7.47, 9.71, 5.84], [6.7, 12.16, 5.85], [3.99, 7.24, 5.88], [4.0, 2.35, 5.89], [3.23, 9.67, 5.91], [3.24, 4.78, 5.87], [1.11, 8.44, 6.54], [1.09, 3.5, 6.34], [5.36, 4.88, 7.27], [5.34, 9.77, 7.3], [8.3, 11.06, 7.85], [8.28, 6.17, 7.91], [7.51, 13.42, 7.94], [7.43, 8.5, 7.92], [2.46, 10.94, 8.02], [3.2, 8.48, 8.01], [2.5, 6.06, 7.92], [3.26, 3.57, 7.98], [5.28, 7.21, 8.58], [5.42, 12.11, 8.6], [1.1, 8.77, 9.41], [1.08, 3.98, 8.9], [6.86, 9.96, 9.86], [6.72, 5.04, 9.84], [4.04, 9.63, 10.04], [3.97, 4.74, 10.05], [3.41, 2.29, 10.11], [3.08, 7.19, 10.11], [7.18, 7.46, 10.18], [7.44, 12.36, 10.16], [0.91, 6.47, 11.28], [1.72, 1.04, 11.4], [5.41, 11.59, 11.44], [5.21, 6.71, 11.36], [0.02, 8.86, 11.94], [-0.1, 3.97, 11.98], [5.88, 9.1, 11.93], [6.06, 4.28, 12.06], [3.1, 5.88, 12.23], [3.12, 8.39, 12.31], [3.25, 3.27, 12.39], [7.38, 11.05, 13.33], [7.45, 6.35, 12.82], [1.06, 7.45, 13.68], [1.08, 2.51, 13.62], [5.2, 7.46, 13.71], [5.27, 12.36, 13.76], [1.82, 9.94, 14.0], [4.55, 5.06, 14.0], [1.61, 4.98, 13.87], [4.57, 9.99, 13.92], [7.35, 8.6, 14.53], [7.34, 13.71, 14.5], [3.15, 2.51, 15.17], [3.13, 7.37, 15.18], [0.98, 8.6, 15.86], [0.21, 1.33, 15.86], [0.25, 6.2, 15.89], [1.01, 3.7, 15.87], [5.24, 8.63, 15.91], [6.06, 11.11, 15.93], [6.03, 6.24, 15.93], [5.26, 3.76, 15.94], [3.13, 9.9, 16.57], [3.12, 5.04, 16.55], [7.37, 13.42, 17.33], [7.37, 8.54, 17.32], [1.01, 9.8, 17.94], [1.77, 7.36, 17.95], [1.01, 4.92, 17.94], [1.78, 2.47, 17.95], [4.47, 7.39, 17.99], [4.48, 12.26, 18.0], [5.24, 4.95, 18.0], [5.26, 9.83, 17.99], [7.38, 6.2, 18.61], [7.38, 11.07, 18.61], [3.13, 9.74, 19.38], [3.13, 4.86, 19.39], [0.2, 3.62, 20.0], [0.21, 8.5, 20.02], [1.0, 1.24, 20.03], [1.0, 6.12, 20.02], [6.04, 3.69, 20.07], [5.26, 6.16, 20.07], [6.03, 8.57, 20.08], [5.26, 11.02, 20.08], [3.13, 7.4, 20.69], [3.13, 2.51, 20.7], [7.38, 5.94, 21.39], [7.39, 10.92, 21.41], [1.72, 4.75, 21.92], [1.76, 9.66, 21.93], [4.54, 4.93, 22.09], [1.12, 3.64, 10.61]]}, "run_times": ["search for forms and paths on the learned potential PET-MAD (139 atoms): 6,742 s on 16 vCPUs (AMD EPYC).", "r²SCAN relaxations of forms, paths and saddles in the DFT code, 15 runs (139 atoms): 11 to 175 s each on one H100.", "force constants on the learned potential PET-MAD, from which DFT's optimiser starts, 9 runs (139 atoms): 60 to 145 s each on 8 vCPUs (AMD EPYC, Intel Xeon).", "search for forms and paths on the learned potential PET-MAD, 13 runs (97 to 139 atoms): 2 to 2,928 s each on 8 vCPUs (AMD EPYC, Intel Xeon).", "r²SCAN single point, with a search for lower electronic states, in the DFT code, 15 runs (139 atoms): 36 to 47 s each on one H100.", "PBEsol stresses of the perfect crystal, for its lattice, in the DFT code (6 atoms): 51 s on 16 vCPUs (AMD EPYC).", "PBEsol single point, with a search for lower electronic states, in the DFT code, 5 runs (138 to 139 atoms): 17 to 22 s each on one H100.", "RPBE stresses of the perfect crystal, for its lattice, in the DFT code (6 atoms): 49 s on 16 vCPUs (AMD EPYC).", "RPBE single point, with a search for lower electronic states, in the DFT code, 5 runs (138 to 139 atoms): 22 to 35 s each on one H100.", "r²SCAN single point, with a search for lower electronic states, in the DFT code (138 atoms): 384 s on 16 vCPUs (AMD EPYC).", "r²SCAN relaxations of forms, paths and saddles in the DFT code, 2 runs (97 atoms): 258 to 275 s each on 8 vCPUs (AMD EPYC 9755).", "r²SCAN single point, with a search for lower electronic states, in the DFT code, 3 runs (96 to 97 atoms): 654 to 706 s each on 8 vCPUs (AMD EPYC, AMD EPYC 9755).", "PBEsol single point, with a search for lower electronic states, in the DFT code, 3 runs (96 to 97 atoms): 245 to 347 s each on 8 vCPUs (AMD EPYC 9755, Intel Xeon).", "RPBE single point, with a search for lower electronic states, in the DFT code, 3 runs (96 to 97 atoms): 241 to 378 s each on 8 vCPUs (AMD EPYC 9755, Intel Xeon)."]}